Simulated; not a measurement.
{"property": "local vibrational modes of a defect", "host": "polar orthorhombic HfO₂", "formula": "HfO2", "defect": "an interstitial H paired with an interstitial O", "symbol": "H_i–O_i", "charge": "-3", "space_group_of_the_host": "Pca2_1", "series": ["Local modes of an interstitial H paired with another defect, in polar orthorhombic HfO₂", "Local modes of H_i–O_i in polar orthorhombic HfO₂, by charge", "Local modes of H_i–O_i(-3) across hosts"], "method": "Every value is calculated by DFT, and not measured, in the plane-wave PAW program VASP 6.6.1, and is in the meta-GGA r²SCAN unless it's under another method's name. The cell has 144 sites, on the lattice of r²SCAN in our DFT code, with one mean-value k-point, a cutoff of 500 eV and the PAW files H_GW, Hf_sv_GW and O_GW_new. Its charge has a uniform background, and its forces no correction for that. Each run began with a rough one in PBEsol, from neutral atoms, whose mismatch in charge can set off a BRMIX warning there. The form and spin that it starts from were the lowest at this charge in HSE06, in a search of many sites, shapes and spins in our DFT code, on an earlier build, in which this charge is stable for some Fermi levels. That leaves out states whose carrier spreads into the host's bands. Such a search misses a lower form in about 4% of cases. r²SCAN relaxed that start, and moved each light atom (H#2 and O#1) by ±0.02 Å along three axes. The other force constants began as the perfect supercell's in r²SCAN, with guessed springs for new bonds. Those that a local mode needs were then calculated, by further moves along it, until at least 95% of it lay along calculated moves. That analysis is by our own code. To compare methods, r²SCAN, the screened hybrid HSE06 and the GGAs PBEsol and RPBE were each set to relax the defect in a cell of 96 sites with one k-point, and to move it there along the highest of those modes, up to three (only the highest of a degenerate set), allowing for a small change in their shape. All keep that one lattice. Each method's own would change its values. There is no dispersion term, spin–orbit coupling, temperature or zero-point expansion of the lattice.", "lab_check": "For modes of H, r²SCAN passed a check against 43 measured lines, mostly stretches, in Si, Ge, III–V and II–VI compounds and oxides. Taking the anharmonic fundamental where one is given, it was 3.3% off on average and 12% at worst, and its changes between defects in one host were 15% off, with the right sign in all 61 that were over 3%. Ten of those stretches have only a harmonic value, which was 5% too high on average. With the same anharmonic shifts, HSE06 was about 4% off (mostly too high), PBEsol 6% (mostly too low) and RPBE 3%. For modes of heavier atoms, r²SCAN passed a check against 45 measured lines in semiconductors, with none in an oxide. It found no mode for one. Its harmonic values of the rest were 2.0% off on average and 9% at worst, and its changes between defects in one host were 8% off, with the right sign in 269 of the 270 that were over 3%. HSE06 was about 2% off, and PBEsol and RPBE 3 to 4% too low. Over both H and heavier atoms, 45 isotope shifts were 4.6% off. Most of the measured lines were read in abstracts, reviews and tables, and no mode in a gap of the host's bands was among them.", "known_error": "Most defects' modes in such crystals differ by under 3% between this cell and a smaller one. But among those for which the smaller was given up, as here, they differed by up to 15%, and no cell larger than this one was tried. Harder PAW files at 950 eV changed 115 defects' modes by 0.5% on average and 7% at most. Moving every atom changed three defects' by at most 0.2%. A mode near a band's edge can count as local in one cell and not in another, and one can be missed if it's weakly localised, above all in a gap, or if it lies mostly on a displaced neighbour. Under 1,000 cm⁻¹ HSE06's values, which come from its forces, are now and then rough. ", "definitions": "A local mode here lies outside the perfect crystal's phonon bands (over 1% above their top, or in a gap and 2.5% clear of them), and has at least 30% of its kinetic energy on the light atoms and their neighbours. The defect's other atoms may have modes of their own, which are given apart, and only where they were calculated and lie over 2% above the bands. The point group is that of the atoms within about 3 Å of the defect, to 0.05 Å. Modes that it makes degenerate are given as one, at their mean, since the cell's shape and its k-points can split them, and can lower the point group too. Wavenumbers are harmonic unless they're called anharmonic, and are for each element's commonest isotope. Whether a mode shows in infrared absorption or Raman scattering isn't calculated. A light atom's force constants and own wavenumbers are with every other atom held, along its three principal axes, and aren't lines of a spectrum. Its quartiles are those of the wavenumbers among which its kinetic energy along that axis is shared once all atoms move. Inside the host's bands these are rough, since they rest mostly on the perfect crystal's force constants, and are no sharp lines. A small v is a vacancy.", "notes": ["A smaller cell, of 96 sites, was tried first and given up. A light atom's bond came out 0.5% off the search's."], "structure_in_r²SCAN": {"shape": "One O lies between the sites, with 3 Hf at 2.04 to 2.08 Å, 5 O at 2.30 to 2.59 Å and 1 H at 2.40 Å. One H lies between the sites, with 3 Hf at 1.91 to 2.26 Å and 3 O at 2.10 to 2.22 Å. Those two atoms are 2.40 Å apart. Of the host's other atoms, these have drawn together: O–Hf from 3.42 to 2.69 Å and Hf–O from 3.25 to 2.22 Å.", "point_group": "C1", "atoms_Å": {"O#1": "0.000 0.000 0.000", "H#2": "1.830 -1.554 0.113", "Hf#3": "1.984 0.296 -0.346", "Hf#4": "2.440 -2.135 1.956", "Hf#5": "-0.143 0.520 2.000", "Hf#6": "-0.315 -2.006 -0.439", "O#7": "0.857 -3.299 0.757", "O#8": "3.254 -0.959 -1.467", "O#9": "1.805 -0.178 1.853", "O#10": "0.743 -0.969 -1.951", "O#11": "-0.905 -1.385 1.685", "O#12": "1.000 2.056 0.746", "O#13": "-1.785 1.578 0.699", "O#14": "1.610 -0.520 -4.125"}, "largest_force_left_eV/Å": 0.009}, "electrons_in_r²SCAN": {"net_spin_μB": 0, "least_gap_within_one_spin_at_the_k_point_eV": 4.46, "energies_of_other_net_spins_above_it_unrelaxed_with_96_sites_and_one_k_point_eV": {"2 μB": 4.53}}, "top_of_the_host's_phonon_bands_in_r²SCAN": "786 cm⁻¹, from the force constants of a perfect cell of 144 sites. Those lack the long-range field of the longest longitudinal optical waves, which may lie higher, or in a gap. Without that field a gap among the optical bands can also close, and a mode in it then isn't listed.", "local_modes": [{"r²SCAN_wavenumber_cm⁻¹": 1696, "degeneracy": 1, "lies": "116% above the host's phonon bands", "shares_of_its_kinetic_energy": {"H#2": 0.98}, "moves_for_a_longest_of_1": {"H#2": "-0.15 -0.89 0.43"}, "changes_of_bonds_with_those_moves": {"H#2–Hf#3": 0.98, "H#2–Hf#4": -0.6, "H#2–O#7": -0.97, "H#2–O#8": 0.65, "H#2–O#9": 0.22, "H#2–Hf#6": -0.22, "O#1–H#2": 0.48}, "isotopes_in_r²SCAN": [{"change": "D in place of H at H#2", "wavenumber_cm⁻¹": 1210, "shift_cm⁻¹": -486.2, "ratio_of_H's_to_D's": 1.402}], "by_method_with_96_sites_and_one_k_point_cm⁻¹": {"r²SCAN": 1690, "HSE06": 1676, "PBEsol": 1639, "RPBE": 1675}, "methods'_range_as_%_of_their_mean": 3.0}, {"r²SCAN_wavenumber_cm⁻¹": 1296, "degeneracy": 1, "lies": "65% above the host's phonon bands", "shares_of_its_kinetic_energy": {"H#2": 0.97}, "moves_for_a_longest_of_1": {"H#2": "-0.07 -0.42 -0.90"}, "changes_of_bonds_with_those_moves": {"H#2–Hf#3": 0.2, "H#2–Hf#4": 0.73, "H#2–O#7": -0.12, "H#2–O#8": -0.5, "H#2–O#9": 1.0, "H#2–Hf#6": -0.37, "O#1–H#2": 0.17}, "isotopes_in_r²SCAN": [{"change": "D in place of H at H#2", "wavenumber_cm⁻¹": 936, "shift_cm⁻¹": -359.6, "ratio_of_H's_to_D's": 1.384}], "by_method_with_96_sites_and_one_k_point_cm⁻¹": {"r²SCAN": 1300, "HSE06": 1293, "PBEsol": 1234, "RPBE": 1267}, "methods'_range_as_%_of_their_mean": 5.2}, {"r²SCAN_wavenumber_cm⁻¹": 1005, "degeneracy": 1, "lies": "28% above the host's phonon bands", "shares_of_its_kinetic_energy": {"H#2": 0.87, "O#1": 0.04, "O#7": 0.02}, "moves_for_a_longest_of_1": {"O#1": "-0.02 0.04 0.01", "H#2": "0.98 -0.19 -0.02"}, "changes_of_bonds_with_those_moves": {"H#2–Hf#4": -0.33, "H#2–O#7": 0.34, "H#2–O#8": -0.63, "H#2–O#9": 0.14, "H#2–Hf#6": 0.89, "O#1–H#2": 0.91}, "isotopes_in_r²SCAN": [{"change": "D in place of H at H#2", "no_value": "It then mixes with other modes, or no longer counts as local."}, {"change": "¹⁸O in place of ¹⁶O at O#1", "wavenumber_cm⁻¹": 1003, "shift_cm⁻¹": -1.9}], "by_method_with_96_sites_and_one_k_point_cm⁻¹": {"r²SCAN": 1013, "HSE06": 1018, "PBEsol": 978, "RPBE": 988}, "methods'_range_as_%_of_their_mean": 3.9}, {"r²SCAN_wavenumber_cm⁻¹": 805, "degeneracy": 1, "lies": "2% above the host's phonon bands, but so near them that the longest longitudinal optical waves, which the cell lacks, may reach it", "motion": "It's mostly a motion of other atoms, with under a tenth of its kinetic energy on H#2 and O#1.", "shares_of_its_kinetic_energy": {"O#14": 0.45, "O#10": 0.14, "O#1": 0.09, "O#11": 0.03}, "moves_for_a_longest_of_1": {"O#1": "-0.10 0.18 0.39", "H#2": "-0.34 0.06 -0.05", "O#7": "0.02 0.04 -0.04", "O#8": "-0.08 -0.04 -0.14", "O#9": "-0.14 0.11 0.02", "O#10": "0.23 0.03 -0.51", "O#11": "0.16 0.21 -0.04", "O#12": "-0.09 -0.07 -0.03", "O#13": "0.07 -0.02 0.00", "O#14": "-0.11 -0.59 0.80"}, "changes_of_bonds_with_those_moves": {"H#2–Hf#4": 0.17, "H#2–O#7": -0.15, "H#2–O#8": 0.2, "H#2–Hf#6": -0.31, "O#1–Hf#3": 0.15, "O#1–Hf#5": -0.44, "O#1–Hf#6": 0.26, "O#1–O#10": 0.93, "O#1–O#11": -0.42, "O#1–H#2": -0.12, "O#1–O#12": -0.34, "O#1–O#13": -0.37}, "isotopes_in_r²SCAN": [{"change": "¹⁸O in place of ¹⁶O at O#1", "wavenumber_cm⁻¹": 802, "shift_cm⁻¹": -2.5}, {"change": "¹⁸O in place of ¹⁶O at O#14", "no_value": "It then mixes with other modes, or no longer counts as local."}]}], "light_atoms_in_r²SCAN": [{"atom": "H#2", "neighbours_Å": {"Hf#3": 1.912, "Hf#4": 2.026, "O#7": 2.099, "O#8": 2.208, "O#9": 2.218, "Hf#6": 2.261}, "principal_axes": [{"axis": "-0.15 -0.89 0.43", "force_constant_eV/Å²": 10.5, "own_wavenumber_cm⁻¹": 1685, "quartiles_cm⁻¹": [1700, 1700, 1700]}, {"axis": "0.06 0.43 0.90", "force_constant_eV/Å²": 6.05, "own_wavenumber_cm⁻¹": 1278, "quartiles_cm⁻¹": [1300, 1300, 1300]}, {"axis": "0.99 -0.16 0.01", "force_constant_eV/Å²": 3.4, "own_wavenumber_cm⁻¹": 957, "quartiles_cm⁻¹": [1000, 1000, 1000]}], "harmonic_zero_point_energy_saved_by_D_meV": 70}, {"atom": "O#1", "neighbours_Å": {"Hf#3": 2.035, "Hf#5": 2.071, "Hf#6": 2.078, "O#10": 2.302, "O#11": 2.361, "H#2": 2.403, "O#12": 2.405, "O#13": 2.483}, "principal_axes": [{"axis": "0.25 -0.48 -0.84", "force_constant_eV/Å²": 26.7, "own_wavenumber_cm⁻¹": 674, "quartiles_cm⁻¹": [550, 720, 770]}, {"axis": "0.80 0.59 -0.09", "force_constant_eV/Å²": 21.6, "own_wavenumber_cm⁻¹": 607, "quartiles_cm⁻¹": [480, 680, 700]}, {"axis": "0.54 -0.65 0.54", "force_constant_eV/Å²": 12.7, "own_wavenumber_cm⁻¹": 465, "quartiles_cm⁻¹": [360, 420, 530]}]}], "bonds_by_method_with_96_sites_and_one_k_point_Å": {"H#2–Hf#3": {"r²SCAN": 1.913, "HSE06": 1.917, "PBEsol": 1.925, "RPBE": 1.919}, "mean from O#1 to Hf#3, Hf#5 and Hf#6": {"r²SCAN": 2.065, "HSE06": 2.059, "PBEsol": 2.067, "RPBE": 2.073}}, "host_crystal": {"primitive_cell_Å": ["0.0000 5.0301 0.0000", "0.0000 0.0000 5.0588", "5.2461 0.0000 0.0000"], "supercell_matrices": {"144 sites": [[-2, 1, -1], [1, -2, -1], [-1, -2, 1]], "96 sites": [[0, 0, 2], [1, 2, 0], [-2, 0, 1]]}}, "run_times": ["r²SCAN relaxation, force constants and local modes, in VASP, in the small cell (98 atoms): 8,734 s on 32 vCPUs (AMD EPYC).", "r²SCAN relaxation, force constants and local modes, in VASP, in the main cell (146 atoms): 17,123 s on 32 vCPUs (Intel Xeon).", "r²SCAN relaxation and displacements, in VASP, in the small cell (98 atoms): 5,630 s on 16 vCPUs (Intel Xeon).", "HSE06 relaxation and displacements, in VASP, in the small cell (98 atoms): 8,378 s on 32 vCPUs (Intel Xeon).", "PBEsol relaxation and displacements, in VASP, in the small cell (98 atoms): 2,099 s on 16 vCPUs (Intel Xeon).", "RPBE relaxation and displacements, in VASP, in the small cell (98 atoms): 1,330 s on 16 vCPUs (AMD EPYC).", "r²SCAN single point at another spin, in VASP, in the small cell (98 atoms): 509 s on 32 vCPUs (AMD EPYC)."]}